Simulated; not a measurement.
{"what": "One Ar atom of 25 eV hits β-Si₃N₄(0001) with 6.0 NH₂ and 6.0 NH per nm², after adding 5.3 HCl per nm², along the normal, as an ion from a plasma would", "aimed_at": "point 1 of an evenly scattered sequence", "series": "Other records change one of the energy, the projectile, the angle, the aim and the surface.", "method": "Born–Oppenheimer dynamics on r²SCAN forces from plane-wave PAW DFT in VASP, at a cutoff of 400 eV, with the PAW files Si_GW, N_GW_new, H_GW, Cl_h and Ar_GW, the Γ point, Gaussian smearing of 0.08 eV and no dipole correction. Our script moved the atoms by velocity Verlet, with a varying time step. The slab was relaxed in r²SCAN, to forces of 0.03 eV/Å, and starts at rest, with no thermal or zero-point motion. The Ar arrives as a neutral atom with 25 eV far from the surface, and stands for an ion that has been neutralised on its way in. The atoms at the slab's back are on weak springs, with friction and a mass of at least 16 daltons, so that they take up the shock as a deep solid would. Atoms over 4.9 Å to the side of the first contact have a weaker friction, which takes up what would have spread sideways, unless the projectile has touched them or they're off their sites. Spin-polarised states are tried as atoms come loose. They're also tried every 70 steps while a bond is broken. If a trial's state is lower, and the atom or group that gains the moment is loose, that gets the difference back as motion, having been pulled back by too high a state. Otherwise the difference is lost. Whatever comes clear of the slab is taken out of the cell, and its energy is corrected for the rest of its way by calculating it and the slab apart. The run ends 60 fs after the last atom had 1 eV or was on its way out, or at a limit of time or steps. It goes on for up to 510 fs after the hardest collision while a halogen, or a projectile heavier than He, is driven in and most of the energy is potential, since it may then rebound. If a bond has changed, an atom other than H is over 2 Å from its place, or the slab has gained or lost an atom, it's then relaxed with its back held, which is a sudden quench.", "surface": "The slab was cut from the bulk crystal, with five atomic planes. Its lowest layers are held at the bulk's places, and their cut bonds are capped with H. Its top was annealed with the learned potential PET-MAD-S 1.6, and r²SCAN+rVV10 then chose among several forms. The crystal's own narrow channels run straight through the slab, to its held back. The modified layer is the lowest of 12,203 structures that a search on learned potentials tried, of which r²SCAN+rVV10 in our DFT code relaxed and ranked the best. It needn't be the form that a plasma leaves. The cell is Si₄₅Cl₈N₆₉H₅₃, over 150 Å², and 12.7 Å thick. Here only 60 atoms count as its back, and the rest are free. Before the impact, as judged by distance, 3 of the cell's 8 Cl atoms are already bonded to the host (as 3 SiCl), and these molecules or ions lie loose on it: 5 Cl and 3 NH₄.", "known_errors": "This is one trajectory, and no yield or mean. The first collision changes smoothly with the aim and the energy, but what leaves and what damage stays can change wholly with a shift of a few tenths of an Å, as a real surface's vibrations would bring. The surface is undamaged, where one under a plasma is soon disordered. The electrons stay in their ground state, so an ion's neutralisation energy and any heating of the electrons are left out. Along the part of its path that lies no more than 1 Å outside the slab, Lindhard and Scharff's formula puts the projectile's loss to them at 2.7 eV (11% of its energy), which is only a rough guide for so slow an atom, and ignores the slab's gap, which should lessen it. The usual cells' sizes and frictions were tested with the learned potential NEP89 and a ZBL repulsion, on 780 impacts of Ar at 25 to 75 eV on 13 surfaces, against cells of about 800 to 1,500 atoms, which for the amorphous ones were wider but no deeper. The projectile's fate was the same in 97%, and the energy that it kept differed by a mean 0.4% of the impact's. Where either cell lost an atom off its top, both lost as many in about 70%. The counts of broken bonds differed by 28% of their mean. This sort of impact hasn't been checked against measurements.", "doubts": ["Some of these results are doubtful; see the notes after them."], "depths": "Depths count down from the host's top, which is the highest atom of its own elements in the slab at rest, outside any loose molecule, and are negative above that. Bonds are judged by distance.", "first_atoms_near_the_line_of_flight_in_r²SCAN": [{"atom": "Cl", "depth_Å": -2.54, "off_the_line_by_Å": 1.56, "bonded_to": "nothing", "its_shortest_bond_Å": 2.14}, {"atom": "H", "depth_Å": -0.72, "off_the_line_by_Å": 0.6, "bonded_to": "1 N", "its_shortest_bond_Å": 1.05, "Bader_charge_e": 0.56}, {"atom": "N", "depth_Å": 0.07, "off_the_line_by_Å": 0.74, "bonded_to": "1 Si and 3 H", "its_shortest_bond_Å": 1.03, "Bader_charge_e": -1.7}, {"atom": "H", "depth_Å": 0.12, "off_the_line_by_Å": 0.97, "bonded_to": "1 N", "its_shortest_bond_Å": 1.03, "Bader_charge_e": 0.55}], "outcome_in_r²SCAN": "The Ar is reflected, and keeps 1.29 eV (5.2% of its energy). Nothing else leaves within 508 fs. Once relaxed, atoms of the slab that have moved by over 1 Å: 4 Cl, 3 N and 17 H (the deepest began 0.1 Å beneath the host's top), of which 4 took a like atom's place (4 with no change of bonds, as when a group turns). The furthest move is 6.00 Å. Bonds between its remaining atoms that are broken: none. New ones: none.", "the_trajectory_in_r²SCAN": {"fs": 508, "steps": 400, "the_projectile's_greatest_depth_Å": 0.56, "its_closest_approaches_Å": {"Cl": 2.0, "H": 1.82, "N": 2.12, "Si": 2.12}, "what_came_clear": [{"what": "Ar", "through": "the top", "clear_after_fs": 439, "kinetic_energy_far_away_eV": 1.29, "degrees_from_the_normal": 27, "turned_by_degrees": 153, "cost_of_the_rest_of_its_way_when_taken_out_eV": 0.03}], "greatest_kinetic_energy_of_one_of_the_slab's_atoms_eV": {"Si": {"in_the_trajectory": 1.29, "from_a_head-on_collision_of_two_free_atoms": 24.24}, "N": {"in_the_trajectory": 1.09, "from_a_head-on_collision_of_two_free_atoms": 19.22}, "H": {"in_the_trajectory": 0.56, "from_a_head-on_collision_of_two_free_atoms": 2.4}, "Cl": {"in_the_trajectory": 7.19, "from_a_head-on_collision_of_two_free_atoms": 24.91}}, "where_the_energy_is_at_the_end_eV": {"the_motion_of_all_that_left": 1.29, "the_motion_of_all_that_stayed": 4.18, "potential_energy": 8.36, "taken_up_by_friction": 11.53, "lost_by_the_total's_error": -0.36}, "some_steps": {"columns": ["fs", "the projectile's depth, Å", "its kinetic energy, eV", "its nearest atom, Å", "the slab's kinetic energy, eV", "the potential energy, eV"], "rows": [[1.2, -5.86, 25.01, "Cl 3.67", 0.0, -0.01], [7.1, -5.21, 24.89, "Cl 3.09", 0.0, 0.1], [13.0, -4.56, 24.16, "Cl 2.56", 0.01, 0.8], [19.0, -3.93, 21.61, "Cl 2.15", 0.26, 3.11], [25.3, -3.32, 18.32, "Cl 2.02", 1.99, 4.68], [32.1, -2.73, 18.13, "H 2.28", 4.56, 2.25], [39.0, -2.15, 17.95, "H 2.03", 4.82, 2.15], [46.0, -1.61, 15.89, "H 1.84", 4.38, 4.64], [71.0, -0.22, 5.43, "H 1.97", 7.5, 11.91], [72.4, -0.16, 4.58, "H 2.01", 8.05, 12.2], [206.8, -0.3, 0.87, "H 2.46", 8.19, 11.19], [329.0, -3.02, 1.35, "Cl 3.72", 6.43, 8.73], [426.2, -5.2, 1.32, "Cl 3.92", 5.05, 8.41], [467.1, null, null, null, 4.09, 8.9], [507.8, null, null, null, 4.18, 8.36]]}}, "the_hardest_collision": {"about": "The step with the greatest force on the projectile, before anything had left. Its potential energy counts from the slab at rest and the projectile far away, and is a single point in each method on r²SCAN's structures.", "fs": 71.0, "depth_Å": -0.22, "nearest_atom": "H", "distance_Å": 1.97, "r²SCAN_force_eV_per_Å": 15.2, "the_projectile's_kinetic_energy_eV": 5.43, "potential_energy_eV": {"r²SCAN": 11.92, "r²SCAN+rVV10": 11.67, "PBEsol": 11.05, "RPBE": 12.79}, "the_methods'_spread": "1.74 eV, which is 7% of the impact's energy"}, "afterwards": {"about": "The slab was relaxed in r²SCAN to forces of 0.04 eV/Å, which can leave a few tenths of an eV of strain. The lasting energy is that of this slab, and of each atom or group that was taken out, relaxed and at rest, over the untouched slab's and the free projectile's. The other methods' are single points on r²SCAN's structures.", "lasting_energy_eV (negative is downhill)": {"r²SCAN": 0.43, "r²SCAN+rVV10": 0.47, "PBEsol": 0.47, "RPBE": 0.34}, "methods_on_its_sign": "they agree", "starting_places_with_no_like_atom_within_1_Å": "4 Cl, 3 N and 13 H", "the_furthest_moves_of_over_1_Å": ["H from 0.02 3.63 3.06 to -2.48 9.06 2.68", "H from 3.38 0.91 2.25 to 0.56 5.65 2.90", "H from -1.00 4.91 2.77 to -2.08 9.31 4.29", "Cl from 2.52 5.63 1.74 to 0.78 9.85 2.31", "N from -0.03 4.67 3.12 to -1.80 8.84 3.43", "H from 0.77 5.08 2.55 to -0.85 9.23 3.09", "H from 2.13 1.93 2.69 to 1.48 5.89 1.45", "N from 3.12 1.90 2.40 to 1.42 5.36 2.33", "Cl from 6.41 1.88 2.21 to 9.96 2.66 1.03", "H from 3.76 2.33 3.07 to 2.26 5.55 2.89"]}, "starting_structure": {"about": "36 atoms at and beneath the first contact, relaxed in r²SCAN. All places are in Cartesian Å, with x and y from the aim, and z from the host's top. The line of flight crosses x = y = 0 at z = 6.07.", "cell": [[-6.579, 11.395, 0.0], [-6.579, -11.395, 0.0], [0.0, 0.0, 26.7]], "r²SCAN_gap_on_these_k-points_eV": 4.71, "atoms": ["H 2.13 1.93 2.69", "Cl -0.12 1.56 2.54", "N 3.12 1.90 2.40", "H -3.06 1.27 2.25", "H 3.38 0.91 2.25", "H 3.23 2.39 1.45", "Cl 3.37 -0.95 1.14", "H 0.35 0.49 0.72", "H -0.39 3.09 0.66", "H 1.69 -0.38 0.27", "Cl -0.74 -3.85 0.23", "Cl -3.05 -0.38 0.22", "H -1.41 4.34 0.19", "N 0.73 -0.09 -0.07", "H 0.18 -0.95 -0.12", "N -0.74 3.64 -0.12", "H -2.82 -3.27 -0.78", "H 3.51 0.41 -0.83", "H 1.93 -2.41 -0.88", "H -1.48 1.63 -0.95", "N 1.28 2.36 -1.42", "Si 0.22 3.75 -1.53", "Si 2.99 2.58 -1.54", "Si 0.27 -3.87 -1.59", "Si -3.59 -1.22 -1.62", "Si 0.56 0.84 -1.63", "N 1.24 -2.46 -1.63", "N 3.67 1.01 -1.64", "N -2.90 -2.76 -1.66", "N -1.11 1.02 -1.69", "N 1.02 -0.04 -3.03", "Si 1.74 -1.62 -3.04", "N -3.10 -0.40 -3.05", "Si -2.10 1.01 -3.06", "Si 0.58 0.79 -4.50", "N -1.14 0.96 -4.50"]}, "notes_on_the_results": {"doubts": ["The run reached its limit of steps at 508 fs, while an atom was still fast or loose or might rebound, so more might yet have happened."]}, "run_times": ["r²SCAN relaxation in VASP (175 atoms): 1,092 s on 32 vCPUs (AMD EPYC).", "single points of a free atom or molecule in VASP, in several spin states (r²SCAN) (1 atoms): 32 s on 16 vCPUs (AMD EPYC).", "a leg of a r²SCAN trajectory in VASP, 3 runs (176 atoms): 6,126 to 7,265 s each on 32 vCPUs (AMD EPYC).", "single points in VASP (r²SCAN, r²SCAN+rVV10, PBEsol, RPBE), 3 runs (175 to 176 atoms): 266 to 784 s each on 32 vCPUs (AMD EPYC).", "single points of a free atom or molecule in VASP, in several spin states (r²SCAN, r²SCAN+rVV10, PBEsol, RPBE) (1 atoms): 54 s on 16 vCPUs (AMD EPYC).", "r²SCAN relaxation in VASP, after an impact, 2 runs (175 atoms): 3,932 to 4,281 s each on 32 vCPUs (AMD EPYC).", "r²SCAN single point in VASP, with Bader's charges by critic2 (175 atoms): 189 s on 32 vCPUs (Intel Xeon)."]}